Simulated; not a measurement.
{"material": "Im-3m Nb(110) on R-3c RhF₃(10-11)", "family": "metals on semiconductors and insulators", "design": {"substrate": "RhF3", "film": "Nb", "fit": 1}, "method": "One abrupt interface between two stoichiometric slabs in vacuum, at 0 K, with the film strained to the substrate. Indices are on the axes of each space group's standard setting. Each crystal was relaxed beforehand in r²SCAN+rVV10 in VASP. The learned potential PET-MAD ranked its faces and endings, and with D3 chose the arrangement, and but for magnetic metals and some other magnets set the film's thinning and inner displacements and each slab's far face, which DFT holds as they are. r²SCAN+rVV10 in our DFT code (PAW, 480 eV, dipole correction) relaxed up to 6 Å on each side of the interface, and the same atoms of each slab alone, for up to three pairs of endings. The values are those of the pair with the highest work of separation less the cost of its two cuts, which is the potential's less what the bare slabs gain in DFT. Band edges are those of the unstrained bulk crystals in HSE06, plus any spin–orbit shift from r²SCAN in VASP, lined up by the atoms' potentials in each slab's middle, and followed to the interface along any field there.", "check_against_measurements": {"summary": "The barriers were compared with published measurements on 249 pairs, whatever face was measured and with a pair's two barriers related by its measured gap, and were 0.45 eV off for electrons and 0.53 for holes (root mean square), with the largest misses on wide gaps. Their differences between two substrates under one metal beat predicting none, though for electrons only narrowly without the gaps of over 5 eV, but those between two metals on one substrate didn't: they were 0.44 eV off against 0.38, though 70% of those measured at 0.2 eV or more had the right sign. The works were compared with those of 62 pairs, mostly from liquid drops on ceramics or glass and then raised by 28% (the median by which the solid metals' calculated surface energies exceed their liquids' measured surface tensions), and were 0.76 J/m² too high on average, most of all on nitrides, SiC and diamond, and their differences were worse than predicting none (1.04 against 0.54 J/m²). The dipole is unchecked. Where two metals' barriers were calculated to differ by 0.65 eV or more, the measured difference was typically a third of that, so a ranking of metals is the calculation's, and may not hold in real contacts. The 25 electron barriers that were calculated at 0.6 eV or less, with 1.5 eV or more for holes, were 0.5 eV too low on average. About a fifth of the library was added after this comparison: most of its magnets, ordered alloys and semimetals, every crystal of over 24 atoms, and those with Pr, Nd or a noble gas. Eleven electron barriers with those metals, seven of them Cr's, were then 0.77 eV off, or 0.43 without Cr on BN, which was 2.2 eV too low. Three more were stopped unfinished.", "properties": {"electron barrier": {"bar": "missed, with an error in a change of substrate of 0.63 eV, against a bar of 0.40 and 1.31 for predicting no change", "least_change_taken_as_resolved": "0.65 eV"}, "hole barrier": {"bar": "missed, with an error in a change of substrate of 0.80 eV, against a bar of 0.40 and 1.71 for predicting no change", "least_change_taken_as_resolved": "0.8 eV"}}, "failed": {"a barrier's change between two metals on one substrate": "an error of 0.44 eV, against a bar of 0.40 and 0.38 for predicting no change", "work of separation": "an error in a change of 1.04 J/m², against a bar of 0.45 and 0.54 for predicting no change"}}, "known_limit": "Against measurements of liquid metals on crystals with a gap, this method's works of separation did worse than predicting no change. They are those of ideal, clean faces, and can be many times the measured ones, above all on diamond, SiC and nitrides. Our DFT code often warns that a k-mesh, which is shifted off Γ, lacks the crystal's symmetry. For 107 bulk crystals with that warning, the HSE06 gaps were within 0.1 eV of VASP's. Its effect on the slabs is untested.", "warnings": ["Nothing tests how far the two crystals would react in time, or whether this interface could be grown. Other faces, endings or oxygen contents can give very different values."], "caution": "Some of these results are doubtful; see the notes after them.", "substrate": {"formula": "RhF3", "space_group": "R-3c", "lattice_lengths_A": [4.837, 4.837, 13.542], "face": "(10-11)", "cells_in_the_ending": 2, "outer_planes_before_relaxing": "F, Rh at 1.0 Å, F₂ at 1.3 Å, F at 2.0 Å", "on_the_relaxed_bare_face": "each element's outermost atom lies at a depth of 0.0 Å for F and 0.1 Å for Rh", "hse06_gap_eV": 3.2, "r2scan_rvv10_gap_without_spin_orbit_coupling_eV": 1.43, "spin_orbit_coupling_included": true, "bare_ionisation_energy_eV": 7.75, "bare_electron_affinity_eV": 4.55}, "film": {"formula": "Nb", "space_group": "Im-3m", "lattice_lengths_A": [3.294, 3.294, 3.294], "face": "(110)", "cells_in_the_ending": 1, "outer_planes_before_relaxing": "Nb, Nb at 2.3 Å", "note": "The lattice lengths are the unstrained crystal's, and the bare levels the strained film's.", "bare_work_function_eV": 4.7}, "fit": "6 cells of Nb(110) on 2 of RhF₃(10-11), with [1-13] along [1-10-1], in 45.7 Å² and 126 atoms; the film is strained by +3.8% and −4.4% in the plane and −0.2% along its normal", "values": {"electron_barrier_eV": 1.09, "hole_barrier_eV": 2.11, "work_of_separation_J_per_m2": 4.75, "shortest_distance_across_A": 2.11, "interface_dipole_eV": -0.94}, "standard_errors": {"work_of_separation_J_per_m2": 0.08, "electron_barrier_eV": 0.23, "hole_barrier_eV": 0.23, "interface_dipole_eV": 1.43, "shortest_distance_across_A": 0.04}, "definitions": {"electron_barrier_eV": "The substrate's conduction edge less the Fermi level.", "hole_barrier_eV": "The Fermi level less the substrate's valence edge.", "work_of_separation_J_per_m2": "The energy to part the interface into two relaxed slabs, with the film still strained.", "shortest_distance_across_A": "The shortest distance between an atom of the substrate and one of the film.", "interface_dipole_eV": "How far joining raises the film's levels against the substrate's, from where a common vacuum level puts them.", "standard_errors": "Rough allowances for tied endings, a field in a slab, charge in r²SCAN's bands or a semimetal's gap on the k-mesh. They aren't statistical, and leave out the method's own error."}, "search": ["the learned potential PET-MAD, with D3's dispersion, relaxed 30 placings of 3 pairs of endings, and has a work of separation of 4.62 J/m² for this one", "RhF₃(10-11) is made neutral by a partly filled outer plane, and ends, before relaxing and in 2 cells of its face, in F, Rh at 1.0 Å, F₂ at 1.3 Å, F at 2.0 Å"], "other_endings": ["in the same DFT with RhF₃ ending in F, F at 0.7 Å, Rh at 1.0 Å, F at 1.3 Å, which ranks 0.00 J/m² behind: electron barrier 1.09 eV, hole barrier 2.11 eV, dipole −0.94 eV and work of separation 4.75 J/m², with a bare ionisation energy of 7.75 eV for RhF₃ and Nb–F nearest across (its joined cell's furthest atom, of F, moved 2.56 Å; less sure, for a field in a slab, states deep in a bare slab's gap, a rearranged joined cell, a rearranged bare slab and the start of a reaction or of mixing)", "in the same DFT with RhF₃ ending in F, F at 1.4 Å, Rh at 1.7 Å, F at 2.0 Å, which ranks 0.13 J/m² behind: electron barrier 1.55 eV, hole barrier 1.65 eV, dipole −3.79 eV and work of separation 4.58 J/m², with a bare ionisation energy of 10.14 eV for RhF₃ and Nb–F nearest across (its joined cell's furthest atom, of F, moved 2.68 Å; less sure, for a field in a slab, states deep in a bare slab's gap, a rearranged joined cell, a rearranged bare slab and the start of a reaction or of mixing)", "another pair of endings ties with the first, in this ranking or in the potential's alone, so its values could have come first"], "bonding": "shortest distance across 2.11 Å (Nb–F, the film's atom first); contacts within 1.17 times their covalent radii and 0.7 Å of both atoms' shortest: Nb–F 32.8 per nm² at 2.11–2.56 Å, Nb–Rh 6.6 per nm² at 2.49–2.72 Å", "structure": {"cell_A": [[2.419, 4.725, 0.0], [-7.256, 4.725, 0.0], [0.0, 0.0, 48.0]], "symbols": "F Rh F F F F F Rh Rh F F F F F F Rh Rh F F F F F F Rh Rh F F F F F F Rh Rh F F F F F F Rh Rh F F F F F F Rh Rh F F F F F F Rh Rh F F F F F F Rh Rh F F F F F F Rh Rh F F F F F F Rh Rh F F F F F F Rh Rh F F F F F Rh F Nb Nb Nb Nb Nb Nb Nb Nb Nb Nb Nb Nb Nb Nb Nb Nb Nb Nb Nb Nb Nb Nb Nb Nb Nb Nb Nb Nb Nb Nb", "substrate_atoms": 96, "positions_from_the_learned_potential_A": [[1.24, 2.6, 7.21], [0.5, 4.47, 6.97], [-1.4, 3.96, 6.83], [-7.15, 4.67, 7.16], [-0.2, 6.36, 7.04], [0.69, 4.46, 8.87], [-3.89, 4.05, 7.82], [-4.9, 8.13, 8.75], [-2.36, 3.15, 8.4], [-0.67, 2.15, 8.96], [-3.31, 6.91, 8.86], [-6.34, 4.66, 9.88], [-1.76, 4.7, 9.49], [-5.49, 7.18, 10.37], [-3.24, 2.49, 10.05], [0.05, 1.52, 10.69], [-2.46, 6.21, 10.56], [0.79, 5.26, 11.04], [-4.03, 5.1, 10.98], [-0.81, 3.06, 11.58], [-3.19, 7.69, 11.68], [-6.46, 5.58, 12.36], [-1.63, 5.58, 12.36], [-4.84, 4.5, 12.67], [0.0, 4.5, 12.67], [1.63, 3.41, 12.97], [-3.21, 3.41, 12.97], [-4.0, 5.99, 13.67], [-1.58, 1.26, 13.67], [-5.63, 3.84, 14.36], [-0.79, 3.84, 14.36], [-4.84, 7.48, 14.67], [-2.42, 2.75, 14.67], [0.79, 1.67, 14.98], [-1.63, 6.39, 14.98], [1.58, 4.25, 15.67], [-3.25, 4.25, 15.67], [-4.05, 6.82, 16.36], [-1.63, 2.1, 16.36], [-2.42, 5.74, 16.67], [0.0, 1.01, 16.67], [-5.63, 4.65, 16.98], [-0.79, 4.65, 16.98], [-1.58, 7.23, 17.67], [0.84, 2.5, 17.67], [-3.21, 5.08, 18.36], [1.63, 5.08, 18.36], [-4.84, 3.99, 18.67], [0.0, 3.99, 18.67], [-4.05, 7.63, 18.98], [-1.63, 2.91, 18.98], [-5.67, 5.48, 19.67], [-0.84, 5.48, 19.67], [-4.05, 3.33, 20.36], [0.79, 3.33, 20.36], [-2.42, 2.25, 20.67], [-4.84, 6.97, 20.67], [-3.21, 5.89, 20.98], [-0.79, 1.16, 20.98], [-1.58, 3.74, 21.67], [-4.0, 8.46, 21.67], [-0.79, 6.32, 22.36], [-5.63, 6.32, 22.36], [-2.42, 5.23, 22.67], [0.0, 0.51, 22.67], [-4.05, 4.15, 22.98], [0.79, 4.15, 22.98], [-3.25, 6.72, 23.67], [-0.84, 2.0, 23.67], [-1.63, 4.57, 24.36], [-6.46, 4.57, 24.36], [0.0, 3.49, 24.67], [-4.84, 3.49, 24.67], [-3.23, 2.38, 25.07], [-5.62, 7.13, 24.94], [0.8, 4.98, 25.72], [-4.02, 4.96, 25.7], [-0.8, 2.86, 26.37], [-3.23, 7.51, 26.35], [-2.4, 1.76, 26.76], [-4.9, 6.45, 26.65], [-1.52, 5.4, 27.34], [-6.52, 5.37, 26.92], [-3.11, 3.3, 27.8], [1.49, 3.15, 27.69], [-1.47, 1.13, 28.42], [-4.29, 5.78, 28.4], [-4.72, 9.32, 28.61], [-1.82, 4.26, 28.95], [-0.27, 1.7, 30.67], [-3.18, 8.13, 28.87], [-0.31, 4.75, 30.52], [-5.32, 8.33, 30.42], [-2.59, 3.13, 30.5], [-2.89, 6.37, 29.93], [-5.29, 4.89, 30.71], [-6.89, 4.83, 41.17], [0.36, 1.68, 38.93], [-6.89, 4.83, 36.6], [0.36, 1.69, 34.3], [-6.9, 4.81, 32.09], [-2.06, 1.68, 41.17], [-2.06, 3.25, 38.93], [-2.06, 1.68, 36.6], [-2.05, 3.25, 34.24], [-2.02, 1.65, 32.01], [0.36, 3.25, 41.17], [0.36, 4.83, 38.93], [0.36, 3.26, 36.6], [0.37, 4.83, 34.29], [0.44, 3.25, 32.03], [-4.47, 3.25, 41.17], [-4.48, 4.83, 38.93], [-4.47, 3.26, 36.6], [-4.46, 4.81, 34.25], [-4.45, 3.25, 31.93], [-2.06, 4.83, 41.17], [-2.06, 6.4, 38.93], [-2.06, 4.83, 36.6], [-2.05, 6.41, 34.25], [-2.03, 4.87, 31.98], [-4.47, 6.4, 41.17], [-4.48, 7.98, 38.93], [-4.47, 6.41, 36.6], [-4.46, 7.97, 34.3], [-4.34, 6.37, 31.94]], "relaxed_positions_A": [[1.24, 2.6, 7.21], [0.5, 4.47, 6.97], [-1.4, 3.96, 6.83], [-7.15, 4.67, 7.16], [-0.2, 6.36, 7.04], [0.69, 4.46, 8.87], [-3.89, 4.05, 7.82], [-4.9, 8.13, 8.75], [-2.36, 3.15, 8.4], [-0.67, 2.15, 8.96], [-3.31, 6.91, 8.86], [-6.34, 4.66, 9.88], [-1.76, 4.7, 9.49], [-5.49, 7.18, 10.37], [-3.24, 2.49, 10.05], [0.05, 1.52, 10.69], [-2.46, 6.21, 10.56], [0.79, 5.26, 11.04], [-4.03, 5.1, 10.98], [-0.81, 3.06, 11.58], [-3.19, 7.69, 11.68], [-6.46, 5.58, 12.36], [-1.63, 5.58, 12.36], [-4.84, 4.5, 12.67], [0.0, 4.5, 12.67], [1.63, 3.41, 12.97], [-3.21, 3.41, 12.97], [-4.0, 5.99, 13.67], [-1.58, 1.26, 13.67], [-5.63, 3.84, 14.36], [-0.79, 3.84, 14.36], [-4.84, 7.48, 14.67], [-2.42, 2.75, 14.67], [0.79, 1.67, 14.98], [-1.63, 6.39, 14.98], [1.58, 4.25, 15.67], [-3.25, 4.25, 15.67], [-4.05, 6.82, 16.36], [-1.63, 2.1, 16.36], [-2.42, 5.74, 16.67], [0.0, 1.01, 16.67], [-5.63, 4.65, 16.98], [-0.79, 4.65, 16.98], [-1.58, 7.23, 17.67], [0.84, 2.5, 17.67], [-3.21, 5.08, 18.36], [1.63, 5.08, 18.36], [-4.84, 3.99, 18.67], [0.0, 3.99, 18.67], [-4.05, 7.63, 18.98], [-1.63, 2.91, 18.98], [-5.67, 5.48, 19.67], [-0.84, 5.48, 19.67], [-4.05, 3.33, 20.36], [0.79, 3.33, 20.36], [-2.42, 2.25, 20.67], [-4.84, 6.97, 20.67], [-3.21, 5.89, 20.98], [-0.79, 1.16, 20.98], [-1.58, 3.74, 21.67], [-4.0, 8.46, 21.67], [-0.79, 6.32, 22.36], [-5.63, 6.32, 22.36], [-2.42, 5.23, 22.67], [0.0, 0.51, 22.67], [-4.05, 4.15, 22.98], [0.79, 4.15, 22.98], [-3.25, 6.72, 23.67], [-0.84, 2.0, 23.67], [-1.63, 4.57, 24.36], [-6.46, 4.57, 24.36], [0.0, 3.49, 24.67], [-4.84, 3.49, 24.67], [-3.23, 2.39, 25.06], [-5.63, 7.13, 24.92], [0.81, 4.98, 25.7], [-3.99, 4.96, 25.67], [-0.8, 2.87, 26.37], [-3.23, 7.52, 26.34], [-2.39, 1.75, 26.75], [-4.89, 6.44, 26.63], [-1.51, 5.39, 27.3], [-6.51, 5.37, 26.9], [-3.1, 3.29, 27.79], [1.47, 3.11, 27.67], [-1.49, 1.11, 28.4], [-4.21, 5.75, 28.32], [-4.72, 9.3, 28.59], [-1.8, 4.28, 28.93], [-0.27, 1.74, 30.63], [-3.16, 8.15, 28.85], [-0.3, 4.77, 30.49], [-5.28, 8.28, 30.43], [-2.56, 3.18, 30.52], [-2.89, 6.39, 29.93], [-5.28, 4.96, 30.67], [-6.84, 4.88, 41.18], [0.42, 1.73, 38.95], [-6.84, 4.88, 36.61], [0.42, 1.73, 34.32], [-6.88, 4.86, 32.03], [-2.0, 1.73, 41.18], [-2.0, 3.31, 38.95], [-2.0, 1.73, 36.61], [-2.01, 3.31, 34.29], [-2.0, 1.69, 31.99], [0.42, 3.3, 41.18], [0.42, 4.88, 38.95], [0.42, 3.31, 36.61], [0.41, 4.88, 34.34], [0.44, 3.28, 31.99], [-4.42, 3.3, 41.18], [-4.42, 4.88, 38.95], [-4.42, 3.31, 36.61], [-4.41, 4.87, 34.28], [-4.41, 3.29, 31.91], [-2.0, 4.88, 41.18], [-2.0, 6.46, 38.95], [-2.0, 4.88, 36.61], [-2.0, 6.47, 34.31], [-1.99, 4.93, 31.97], [-4.42, 6.45, 41.18], [-4.42, 8.03, 38.95], [-4.42, 6.46, 36.61], [-4.42, 8.01, 34.32], [-4.35, 6.44, 31.94]], "largest_force_eV_per_A": 0.022}, "notes_on_the_results": {"warnings": ["The slab of RhF₃ carries a field, by which its levels are put 0.29 eV lower at the interface than in its middle. The values are less sure for that.", "Alone, the slab of RhF₃ has states deep in its gap, as a face that isn't fully reconstructed does. Its bare levels, the dipole and the work may therefore be far from a real surface's, and so may the line-up where the crystals hardly bond.", "The joined cell has rearranged, moving an atom of F in RhF₃ by 2.6 Å, and another search could end elsewhere.", "The crystals have begun to react or mix, and the values include that. These atoms have lost at least half of their shortest bonds to their own crystal, and are bonded to the other: 4 F of RhF₃ (from Rh to Nb) and 1 Rh of RhF₃ (from F to Nb).", "Alone, the slab of RhF₃ has rearranged, moving an atom of F by 1.9 Å. Its bare levels are that slab's, and the work is measured against it."]}, "run_times": ["structure search with the learned potential PET-MAD and D3 (126 atoms): 388 s on 16 vCPUs (Intel Xeon).", "r²SCAN+rVV10 potentials and edges of a bulk crystal in our DFT code (8 atoms): 4 s on 16 vCPUs (AMD EPYC).", "HSE06 band edges of a bulk crystal in our DFT code (8 atoms): 6 s on 16 vCPUs (AMD EPYC).", "r²SCAN+rVV10 relaxation of a slab in our DFT code, 7 runs (30 to 126 atoms): 31 to 872 s each on 16 vCPUs (AMD EPYC, Intel Xeon).", "r²SCAN+rVV10 single point of a slab in our DFT code, 7 runs (30 to 126 atoms): 41 to 615 s each on 16 vCPUs (Intel Xeon)."]}